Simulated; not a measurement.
{"formula": "Y2Ti4O11", "space_group": "C2/c", "property": "orbital make-up of the electronic states", "method": {"name": "r²SCAN, with Löwdin's projections of the states", "program": "our DFT code", "known_error": "In our tests on 61 crystals, our DFT code and VASP agreed within 0.05 eV on a centre and 1 point on a share nine times in ten, but another choice of orbitals often changes a share by 10 to 60% of itself, and typically moves a centre by 0.1 eV, or by 0.3 for an early metal's d and 0.7 for a metal's p."}, "notes": ["Our DFT code projects the states on free atoms' orbitals, made orthogonal by Löwdin's method, and our own script averages over energy, so counts and shares are approximate.", "A shell's centre is the mean energy of the middle 80% of its filled states, over all its element's atoms, and its marks are the means around their 10% and 90% points. Its count includes its share of the bonds, so a formally empty shell has one too.", "What a shell has below the lowest energy that is counted, as in the 2s bands of N, O and F, is left out, so its count can be short.", "Energies are from the valence-band top, and states are counted down to −12 eV. A shell may have gaps between its marks, so its centre is a mean and needn't be a level. Weight in a distant band can pull a mark far out, and the centre too.", "The shares of the highest filled and the lowest empty state are means over any states that are degenerate with them. Those within 0.3 eV can differ, since a flatter band nearby can outweigh that state.", "The rest of the states lies in shells that aren't named, such as most elements' outer s, or in no orbital, as between the atoms. Most metals' empty p shells aren't projected on, so their neighbours' counts and shares take in part of that weight.", "The d shell of Y is wide enough to take in part of the neighbours' states, so its weight in the filled states can be too high.", "The remaining notes are on the crystal's structure and ground state.", "In a wide-gap oxide of Ti, V, Nb, Ta, Mo or W, the gap in r²SCAN is typically 0 to 15% below the measured edge of absorption, by our tests."], "structure": {"cell": {"a": 13.288, "b": 5.041, "c": 12.508, "beta": 109}, "sites": [["Y", "8f", 0.197, 0.0093, 0.095], ["Ti", "8f", 0.0308, 0.4486, 0.9027], ["Ti", "8f", 0.1134, 0.0583, 0.3104], ["O", "4e", 0, 0.3473, 0.25], ["O", "8f", 0.0467, 0.1384, 0.6664], ["O", "8f", 0.0698, 0.3452, 0.0568], ["O", "8f", 0.1398, 0.2682, 0.4442], ["O", "8f", 0.1621, 0.2381, 0.9018], ["O", "8f", 0.2223, 0.1817, 0.2762]], "relaxed_in": "r²SCAN", "starting_structure": "a guess, made by putting other elements into another crystal's structure, and relaxing or resizing it with learned potentials"}, "values": {"filled_shells": {"Y 4d": {"electrons_per_atom": 1.1, "centre_eV": -2.52, "lower_mark_eV": -3.8, "upper_mark_eV": -0.8}, "Ti 3d": {"electrons_per_atom": 2.0, "centre_eV": -2.8, "lower_mark_eV": -3.9, "upper_mark_eV": -1.0}, "O 2p": {"electrons_per_atom": 4.9, "centre_eV": -1.96, "lower_mark_eV": -3.7, "upper_mark_eV": -0.4}}, "shares_within_0.3_eV_of_the_valence_band_top_percent": {"O 2p": 94, "Ti 3d": 3, "Y 4d": 1, "the rest": 2}, "shares_within_0.3_eV_of_the_conduction_band_bottom_percent": {"Ti 3d": 86, "O 2p": 10, "Y 4d": 2, "the rest": 2}, "shares_of_the_highest_filled_state_percent": {"O 2p": 96, "Ti 3d": 2, "Y 4d": 1, "the rest": 1}, "shares_of_the_lowest_empty_state_percent": {"Ti 3d": 88, "O 2p": 9, "Y 4d": 1, "the rest": 2}}, "ground_state": {"method": "r²SCAN", "program": "our DFT code", "energy_above_hull_meV_per_atom": 3, "magnetic_order": "none"}, "run_times": {"this_property": ["Our DFT code, r²SCAN single point with density of states (34 atoms, 6×6×6 k-mesh, 12×12×12 k-mesh for the density of states): 11 min on 16 vCPUs (AMD EPYC)."]}}